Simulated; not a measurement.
{"material": "P-3m1 BaMg₂As₂(0001) on Cmc2₁ HfGeTe₄(010)", "family": "junctions of semiconductors and insulators", "design": {"substrate": "HfGeTe4", "film": "BaMg2As2", "fit": 1}, "method": "One abrupt interface between two stoichiometric slabs in vacuum, at 0 K, with the film strained to the substrate. Indices are on the axes of each space group's standard setting. Each crystal was relaxed beforehand in r²SCAN+rVV10 in VASP. The learned potential PET-MAD ranked its faces and endings, and with D3 chose the arrangement, and but for magnetic metals and some other magnets set the film's thinning and inner displacements and each slab's far face, which DFT holds as they are. r²SCAN+rVV10 in our DFT code (PAW, 480 eV, dipole correction) relaxed up to 6 Å on each side of the interface, and the same atoms of each slab alone, for up to three pairs of endings. The values are those of the pair with the highest work of separation less the cost of its two cuts, which is the potential's less what the bare slabs gain in DFT. Band edges are those of the unstrained bulk crystals in HSE06, plus any spin–orbit shift from r²SCAN in VASP, lined up by the atoms' potentials in each slab's middle, and followed to the interface along any field there.", "check_against_measurements": {"summary": "The valence offsets were compared with published measurements on 103 pairs, whatever face was measured, and the conduction offsets on 40, many of them derived from measured gaps. They were 0.91 and 0.93 eV off (root mean square). Half of the valence offsets were within 0.38 eV, but 19 missed by over 1 eV, and the worst by 3.9 eV. Sorted afterwards, those with a face that is said to be made neutral by a partly filled plane, or with a warning of a field, did no better than predicting no change, and those with a gap of over 6 eV were about 1.2 eV off. The work and the dipole are unchecked. About a fifth of the library was added after this comparison: most of its magnets, ordered alloys and semimetals, every crystal of over 24 atoms, and those with Pr, Nd or a noble gas.", "properties": {"valence offset": {"bar": "missed, with a mean error in a change of 0.92 eV, against a bar of 0.35 and 1.76 for predicting no change", "least_change_taken_as_resolved": "0.95 eV"}, "conduction offset": {"bar": "missed, with a mean error in a change of 0.70 eV, against a bar of 0.35 and 1.42 for predicting no change", "least_change_taken_as_resolved": "0.95 eV"}}}, "known_limit": "Our DFT code often warns that a k-mesh, which is shifted off Γ, lacks the crystal's symmetry. For 107 bulk crystals with that warning, the HSE06 gaps were within 0.1 eV of VASP's. Its effect on the slabs is untested.", "warnings": ["Spin–orbit coupling may close or invert HfGeTe₄'s gap, which these edges don't allow for, so they may be out by a few tenths of an eV.", "Nothing tests how far the two crystals would react in time, or whether this interface could be grown. Other faces, endings or oxygen contents can give very different values."], "substrate": {"formula": "HfGeTe4", "space_group": "Cmc2_1", "lattice_lengths_A": [3.98, 16.195, 11.036], "face": "(010)", "cells_in_the_ending": 1, "outer_planes_before_relaxing": "Te, Te at 1.3 Å, Te at 1.6 Å, Hf at 2.2 Å", "on_the_relaxed_bare_face": "each element's outermost atom lies at a depth of 0.0 Å for Te, 2.1 Å for Hf and 3.3 Å for Ge", "hse06_gap_eV": 0.65, "r2scan_rvv10_gap_without_spin_orbit_coupling_eV": 0.48, "spin_orbit_coupling_included": true, "bare_ionisation_energy_eV": 4.66, "bare_electron_affinity_eV": 4.01}, "film": {"formula": "BaMg2As2", "space_group": "P-3m1", "lattice_lengths_A": [4.468, 4.468, 7.729], "face": "(0001)", "cells_in_the_ending": 1, "outer_planes_before_relaxing": "Mg, As at 0.8 Å, Ba at 2.9 Å", "on_the_relaxed_bare_face": "each element's outermost atom lies at a depth of 0.0 Å for Mg, 0.6 Å for As and 2.8 Å for Ba", "note": "The lattice lengths are the unstrained crystal's, and the bare levels the strained film's.", "hse06_gap_eV": 1.57, "r2scan_rvv10_gap_without_spin_orbit_coupling_eV": 1.4, "spin_orbit_coupling_included": true, "bare_ionisation_energy_eV": 4.31, "bare_electron_affinity_eV": 2.74}, "fit": "5 cells of BaMg₂As₂(0001) on 2 of HfGeTe₄(010), with [1-100] along [100], in 87.8 Å² and 147 atoms; the film is strained by +2.9% and −1.2% in the plane and −0.3% along its normal", "values": {"valence_offset_eV": 0.26, "conduction_offset_eV": 1.18, "work_of_separation_J_per_m2": 0.26, "shortest_distance_across_A": 2.89, "interface_dipole_eV": -0.09, "alignment": "staggered (type II), with the lower conduction edge in HfGeTe₄ and the higher valence edge in BaMg₂As₂"}, "standard_errors": {}, "definitions": {"valence_offset_eV": "The film's valence edge less the substrate's.", "conduction_offset_eV": "The film's conduction edge less the substrate's.", "work_of_separation_J_per_m2": "The energy to part the interface into two relaxed slabs, with the film still strained.", "shortest_distance_across_A": "The shortest distance between an atom of the substrate and one of the film.", "interface_dipole_eV": "How far joining raises the film's levels against the substrate's, from where a common vacuum level puts them."}, "search": ["the learned potential PET-MAD, with D3's dispersion, relaxed 32 placings, and has a work of separation of 0.34 J/m² for this one", "HfGeTe₄ ends, before relaxing and in one cell of its face, in Te, Te at 1.3 Å, Te at 1.6 Å, Hf at 2.2 Å", "BaMg₂As₂ ends, before relaxing and in one cell of its face, in Mg, As at 0.8 Å, Ba at 2.9 Å"], "other_endings": [], "bonding": "shortest distance across 2.89 Å (Mg–Te, the film's atom first); contacts within 1.17 times their covalent radii and 0.7 Å of both atoms' shortest: Mg–Te 2.3 per nm² at 2.89–2.93 Å", "structure": {"cell_A": [[-7.961, 0.0, 0.0], [-3.98, -11.036, 0.0], [0.0, 0.0, 60.48]], "symbols": "Te Te Te Hf Te Ge Ge Te Hf Te Te Te Te Te Te Hf Te Ge Ge Te Hf Te Te Te Te Te Te Hf Te Ge Ge Te Hf Te Te Te Te Te Te Hf Te Ge Ge Te Hf Te Te Te Te Te Te Hf Te Ge Ge Te Hf Te Te Te Te Te Te Hf Te Ge Ge Te Hf Te Te Te Mg As Ba As Mg Mg As Ba As Mg Mg As Ba As Mg Mg As Ba As Mg Mg As Ba As Mg Mg As Ba As Mg Mg As Ba As Mg Mg As Ba As Mg Mg As Ba As Mg Mg As Ba As Mg Mg As Ba As Mg Mg As Ba As Mg Mg As Ba As Mg Mg As Ba As Mg Mg As Ba As Mg", "substrate_atoms": 72, "positions_from_the_learned_potential_A": [[-3.98, -0.34, 6.73], [-3.98, -8.94, 7.97], [-5.98, -3.02, 8.31], [-5.97, -11.0, 8.85], [-5.97, -6.36, 9.98], [-3.98, -3.4, 10.08], [-5.97, -8.92, 10.76], [-3.98, -0.83, 10.86], [-7.96, -5.51, 11.98], [-7.96, -8.51, 12.5], [-5.97, -3.45, 12.81], [-5.97, -5.84, 14.15], [-5.97, -0.32, 14.76], [-5.97, -8.96, 16.1], [-3.98, -2.99, 16.41], [-3.98, -11.03, 16.93], [-7.96, -6.36, 18.08], [-5.97, -3.43, 18.15], [-3.98, -8.95, 18.85], [-5.97, -0.84, 18.93], [-5.97, -5.51, 20.08], [-5.97, -8.51, 20.6], [-7.96, -3.45, 20.91], [-3.98, -5.84, 22.24], [-3.98, -0.32, 22.86], [-3.98, -8.96, 24.19], [-5.97, -2.99, 24.5], [-5.97, -11.03, 25.02], [-5.97, -6.36, 26.12], [-3.99, -3.4, 26.24], [-5.96, -8.93, 26.93], [-3.99, -0.84, 27.04], [-7.97, -5.48, 28.1], [-7.98, -8.55, 28.69], [-5.94, -3.45, 29.25], [-5.97, -6.07, 30.09], [-7.96, -0.34, 6.73], [-7.96, -8.94, 7.97], [-2.0, -3.02, 8.31], [-9.95, -11.0, 8.85], [-9.95, -6.36, 9.98], [-7.96, -3.4, 10.08], [-9.95, -8.92, 10.76], [-7.96, -0.83, 10.86], [-3.98, -5.51, 11.98], [-3.98, -8.51, 12.5], [-1.99, -3.45, 12.81], [-9.95, -5.84, 14.15], [-1.99, -0.32, 14.76], [-9.95, -8.96, 16.1], [-7.96, -2.99, 16.41], [-7.96, -11.03, 16.93], [-3.98, -6.36, 18.08], [-1.99, -3.43, 18.15], [-7.96, -8.95, 18.85], [-1.99, -0.84, 18.93], [-1.99, -5.51, 20.08], [-9.95, -8.51, 20.6], [-3.98, -3.45, 20.91], [-7.96, -5.84, 22.24], [-7.96, -0.32, 22.86], [-7.96, -8.96, 24.19], [-1.99, -2.99, 24.5], [-5.97, -0.0, 25.01], [-9.94, -6.36, 26.12], [-7.95, -3.39, 26.24], [-9.96, -8.94, 26.9], [-7.95, -0.84, 27.04], [-3.97, -5.49, 28.1], [-3.96, -8.56, 28.7], [-1.99, -3.4, 28.95], [-9.93, -5.83, 30.24], [-4.25, -0.29, 53.75], [-9.58, -9.12, 53.19], [-6.91, -9.12, 51.0], [-4.27, -0.29, 48.91], [-9.6, -9.12, 48.11], [-4.26, -0.29, 46.22], [-9.58, -9.12, 45.42], [-6.93, -9.12, 43.32], [-4.27, -0.29, 41.21], [-9.6, -9.12, 40.41], [-4.26, -0.29, 38.52], [-9.58, -9.12, 37.72], [-6.93, -9.14, 35.59], [-4.29, -0.32, 33.39], [-9.6, -9.14, 32.8], [-8.23, -2.5, 53.75], [-1.62, -0.29, 53.19], [-6.91, -0.29, 51.0], [-8.25, -2.5, 48.91], [-1.63, -0.29, 48.11], [-8.24, -2.5, 46.22], [-1.62, -0.29, 45.42], [-6.93, -0.29, 43.32], [-8.25, -2.5, 41.21], [-1.63, -0.29, 40.41], [-8.24, -2.5, 38.52], [-1.62, -0.29, 37.72], [-6.93, -0.3, 35.57], [-8.27, -2.48, 33.43], [-1.66, -0.29, 32.77], [-8.23, -6.91, 53.75], [-9.58, -4.71, 53.19], [-6.91, -4.7, 51.0], [-8.25, -6.91, 48.91], [-9.6, -4.71, 48.11], [-8.24, -6.91, 46.22], [-9.58, -4.7, 45.42], [-6.93, -4.7, 43.32], [-8.25, -6.91, 41.21], [-9.6, -4.71, 40.41], [-8.24, -6.91, 38.52], [-9.58, -4.7, 37.72], [-6.96, -4.68, 35.61], [-8.29, -6.94, 33.58], [-9.64, -4.69, 32.87], [-4.25, -4.71, 53.75], [-5.6, -2.5, 53.19], [-2.93, -2.5, 51.0], [-4.27, -4.7, 48.91], [-5.62, -2.5, 48.11], [-4.26, -4.7, 46.22], [-5.6, -2.5, 45.42], [-2.95, -2.5, 43.32], [-4.27, -4.7, 41.21], [-5.62, -2.5, 40.41], [-4.26, -4.7, 38.52], [-5.6, -2.5, 37.72], [-2.96, -2.48, 35.6], [-4.31, -4.68, 33.62], [-5.64, -2.54, 32.71], [-4.25, -9.12, 53.75], [-5.6, -6.92, 53.19], [-2.93, -6.91, 51.0], [-4.27, -9.12, 48.91], [-5.62, -6.91, 48.11], [-4.26, -9.12, 46.22], [-5.6, -6.91, 45.42], [-2.95, -6.91, 43.32], [-4.27, -9.12, 41.21], [-5.62, -6.91, 40.41], [-4.26, -9.12, 38.52], [-5.6, -6.91, 37.72], [-2.97, -6.92, 35.61], [-4.29, -9.11, 33.39], [-5.64, -6.87, 32.9]], "relaxed_positions_A": [[-3.98, -0.34, 6.73], [-3.98, -8.94, 7.97], [-5.98, -3.02, 8.31], [-5.97, -11.0, 8.85], [-5.97, -6.36, 9.98], [-3.98, -3.4, 10.08], [-5.97, -8.92, 10.76], [-3.98, -0.83, 10.86], [-7.96, -5.51, 11.98], [-7.96, -8.51, 12.5], [-5.97, -3.45, 12.81], [-5.97, -5.84, 14.15], [-5.97, -0.32, 14.76], [-5.97, -8.96, 16.1], [-3.98, -2.99, 16.41], [-3.98, -11.03, 16.93], [-7.96, -6.36, 18.08], [-5.97, -3.43, 18.15], [-3.98, -8.95, 18.85], [-5.97, -0.84, 18.93], [-5.97, -5.51, 20.08], [-5.97, -8.51, 20.6], [-7.96, -3.45, 20.91], [-3.98, -5.84, 22.24], [-3.98, -0.32, 22.86], [-3.98, -8.96, 24.19], [-5.97, -2.99, 24.5], [-5.97, -11.03, 25.03], [-5.96, -6.36, 26.14], [-3.99, -3.41, 26.25], [-5.96, -8.94, 26.96], [-3.98, -0.84, 27.04], [-7.95, -5.49, 28.15], [-7.97, -8.54, 28.72], [-5.96, -3.45, 29.14], [-5.94, -6.01, 30.18], [-7.96, -0.34, 6.73], [-7.96, -8.94, 7.97], [-2.0, -3.02, 8.31], [-9.95, -11.0, 8.85], [-9.95, -6.36, 9.98], [-7.96, -3.4, 10.08], [-9.95, -8.92, 10.76], [-7.96, -0.83, 10.86], [-3.98, -5.51, 11.98], [-3.98, -8.51, 12.5], [-1.99, -3.45, 12.81], [-9.95, -5.84, 14.15], [-1.99, -0.32, 14.76], [-9.95, -8.96, 16.1], [-7.96, -2.99, 16.41], [-7.96, -11.03, 16.93], [-3.98, -6.36, 18.08], [-1.99, -3.43, 18.15], [-7.96, -8.95, 18.85], [-1.99, -0.84, 18.93], [-1.99, -5.51, 20.08], [-9.95, -8.51, 20.6], [-3.98, -3.45, 20.91], [-7.96, -5.84, 22.24], [-7.96, -0.32, 22.86], [-7.96, -8.96, 24.19], [-1.99, -2.99, 24.5], [-5.97, 0.0, 25.02], [-9.93, -6.37, 26.15], [-7.96, -3.4, 26.25], [-9.95, -8.95, 26.94], [-7.95, -0.83, 27.04], [-3.97, -5.5, 28.13], [-3.96, -8.55, 28.71], [-2.03, -3.43, 28.94], [-9.89, -5.84, 30.31], [-4.26, -0.29, 53.78], [-9.58, -9.12, 53.21], [-6.92, -9.11, 51.03], [-4.28, -0.28, 48.94], [-9.6, -9.11, 48.14], [-4.27, -0.28, 46.25], [-9.59, -9.11, 45.45], [-6.94, -9.11, 43.34], [-4.28, -0.28, 41.23], [-9.6, -9.11, 40.43], [-4.27, -0.28, 38.54], [-9.59, -9.11, 37.74], [-6.95, -9.13, 35.64], [-4.29, -0.29, 33.41], [-9.61, -9.14, 32.84], [-8.24, -2.49, 53.78], [-1.62, -0.29, 53.21], [-6.92, -0.28, 51.03], [-8.26, -2.49, 48.94], [-1.64, -0.28, 48.14], [-8.25, -2.49, 46.25], [-1.63, -0.28, 45.45], [-6.94, -0.28, 43.34], [-8.26, -2.49, 41.23], [-1.64, -0.28, 40.43], [-8.25, -2.49, 38.54], [-1.63, -0.28, 37.74], [-6.94, -0.29, 35.62], [-8.27, -2.48, 33.44], [-1.66, -0.29, 32.81], [-8.24, -6.91, 53.78], [-9.58, -4.7, 53.21], [-6.92, -4.7, 51.03], [-8.26, -6.91, 48.94], [-9.6, -4.7, 48.14], [-8.25, -6.9, 46.25], [-9.59, -4.7, 45.45], [-6.94, -4.7, 43.34], [-8.26, -6.91, 41.23], [-9.6, -4.7, 40.43], [-8.25, -6.9, 38.54], [-9.59, -4.7, 37.74], [-6.96, -4.68, 35.65], [-8.3, -6.93, 33.53], [-9.64, -4.66, 32.94], [-4.26, -4.7, 53.78], [-5.6, -2.5, 53.21], [-2.94, -2.49, 51.03], [-4.28, -4.7, 48.94], [-5.62, -2.49, 48.14], [-4.27, -4.7, 46.25], [-5.61, -2.49, 45.45], [-2.96, -2.49, 43.34], [-4.28, -4.7, 41.23], [-5.62, -2.49, 40.43], [-4.27, -4.7, 38.54], [-5.61, -2.49, 37.74], [-2.97, -2.47, 35.65], [-4.31, -4.67, 33.59], [-5.64, -2.5, 32.82], [-4.26, -9.11, 53.78], [-5.6, -6.91, 53.21], [-2.94, -6.91, 51.03], [-4.28, -9.11, 48.94], [-5.62, -6.91, 48.14], [-4.27, -9.11, 46.25], [-5.61, -6.9, 45.45], [-2.96, -6.91, 43.34], [-4.28, -9.11, 41.23], [-5.62, -6.91, 40.43], [-4.27, -9.11, 38.54], [-5.61, -6.9, 37.74], [-2.98, -6.91, 35.65], [-4.29, -9.11, 33.41], [-5.64, -6.88, 32.96]], "largest_force_eV_per_A": 0.013}, "run_times": ["structure search with the learned potential PET-MAD and D3 (147 atoms): 159 s on 16 vCPUs (AMD EPYC).", "r²SCAN+rVV10 potentials and edges of a bulk crystal in our DFT code, 2 runs (5 to 12 atoms): 4 to 13 s each on 16 vCPUs (AMD EPYC, Intel Xeon).", "HSE06 band edges of a bulk crystal in our DFT code, 2 runs (5 to 12 atoms): 6 to 47 s each on 16 vCPUs (AMD EPYC, Intel Xeon).", "r²SCAN+rVV10 relaxation of a slab in our DFT code, 3 runs (72 to 147 atoms): 36 to 673 s each on 16 vCPUs (AMD EPYC, Intel Xeon).", "r²SCAN+rVV10 single point of a slab in our DFT code, 3 runs (72 to 147 atoms): 47 to 890 s each on 16 vCPUs (AMD EPYC, Intel Xeon)."]}